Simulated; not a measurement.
{"formula": "AgNb4P2S20", "space_group": "C2/c", "property": "magnetic ground state among collinear orders", "method": {"name": "r²SCAN+rVV10", "program": "dft", "known_error": "On metals with no moment on V to Ni or in an f shell in our tests, it told rightly whether a magnet has a net moment or is an antiferromagnet in 4 of 7, gave moments to 7 of 18 that have no magnetic order, and made weak magnets' moments several times too large. Its competing phases and elements may have used any of our builds. Put on one zero, their energies agreed within 0.13 meV per atom in nine of ten, but about one magnetic run in fifty ended in another state."}, "notes": ["The moments are spins alone, and a site's is that within a sphere whose radius is about 0.4 of its atom's shortest bond.", "A label such as Nb1 counts that element's sites, in the structure's order."], "caution": "Some of these results are doubtful; see the notes after them.", "structure": {"cell": {"a": 24.586, "b": 7.541, "c": 13.011, "beta": 93.57}, "sites": [["Ag", "4a", 0, 0, 0], ["Nb", "8f", 0.1399, 0.4326, 0.2188], ["Nb", "8f", 0.1405, 0.4407, 0.503], ["P", "8f", 0.1017, 0.0977, 0.3595], ["S", "8f", 0.047, 0.0987, 0.8551], ["S", "8f", 0.0682, 0.3777, 0.6322], ["S", "8f", 0.0683, 0.3709, 0.0714], ["S", "8f", 0.0679, 0.3518, 0.3534], ["S", "8f", 0.1465, 0.0947, 0.2332], ["S", "8f", 0.1497, 0.1047, 0.4932], ["S", "8f", 0.1566, 0.3366, 0.8611], ["S", "8f", 0.2118, 0.4576, 0.3693], ["S", "8f", 0.2108, 0.3623, 0.0974], ["S", "8f", 0.2116, 0.3795, 0.6408]], "relaxed_in": "r²SCAN+rVV10", "starting_structure": "a guess, made by putting other elements into another crystal's structure, and relaxing or resizing it with learned potentials"}, "values": {"magnetic_order": "ferromagnetic", "kind_of_order_is_decided_in_this_method": false, "net_moment_μB_per_formula_unit": 1.0, "magnetisation_T": 0.019, "site_moments_μB": {"Nb1": 0.14, "Nb2": 0.13}, "spin_polarisation_at_fermi_level_percent": -99, "whole_band_gap_of_the_insulating_spin_eV": 1.72, "list_of_orders": [{"order": "parallel spins", "energy_meV_per_magnetic_atom": 0}, {"order": "no moments", "energy_meV_per_magnetic_atom": 14.4}]}, "ground_state": {"method": "r²SCAN+rVV10", "program": "dft", "energy_above_hull_meV_per_atom": 0}, "notes_on_the_results": {"notes": ["By their coarse meshes of k-points, the list's energies can be several meV off.", "The polarisation is averaged over about 0.1 eV, and is negative since it favours the minority spin.", "The magnetic order is undecided, since a rougher run with opposed spins, which are slight within the atomic spheres, ended near or below parallel spins and wasn't followed up. The values are for the lowest of the other states. DFT often gives a metal weak moments that the real one lacks, so this one's may not be real.", "No state is clearly lower than this one, of those found from eight collinear starts. The list's distances and energies, per Nb, are from rougher runs with fewer k-points, on the structure relaxed from parallel spins. With the two compared states relaxed and with the full k-points, the best other state lies 14.2 meV per Nb higher. One rougher run, whose opposed spins are slight within the atomic spheres, ended 0.6 meV per Nb above parallel spins, and isn't counted among the other states. So parallel spins may lead by less or not at all.", "The ground state's Fermi level lies about 0.3 eV below a gap of about 1.3 eV, with 2 holes between them for every 54 atoms. It is a half-metal, with its gap in the majority spin."]}}